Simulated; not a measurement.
{"formula": "GeAt2", "space_group": "R-3m", "property": "orbital make-up of the electronic states", "method": {"name": "r²SCAN+rVV10, with Löwdin's projections of the states", "program": "our DFT code", "known_error": "In our tests on 61 crystals, our DFT code and VASP agreed within 0.05 eV on a centre and 1 point on a share nine times in ten, but another choice of orbitals often changes a share by 10 to 60% of itself, and typically moves a centre by 0.1 eV, or by 0.3 for an early metal's d and 0.7 for a metal's p."}, "notes": ["Our DFT code projects the states on free atoms' orbitals, made orthogonal by Löwdin's method, and our own script averages over energy, so counts and shares are approximate.", "A shell's centre is the mean energy of the middle 80% of its filled states, over all its element's atoms, and its marks are the means around their 10% and 90% points. Its count includes its share of the bonds, so a formally empty shell has one too.", "Energies are from the valence-band top, and states are counted down to −17 eV. A shell may have gaps between its marks, so its centre is a mean and needn't be a level. Weight in a distant band can pull a mark far out, and the centre too.", "The shares of the highest filled and the lowest empty state are means over any states that are degenerate with them. Those within 0.3 eV can differ, since a flatter band nearby can outweigh that state.", "The rest of the states lies in shells that aren't named, such as most elements' outer s, or in no orbital, as between the atoms.", "These states are calculated without spin–orbit coupling, which would split At 6p.", "The remaining notes are on the crystal's structure and ground state.", "Nearly all the compounds of At from which the hull is built are copies of like elements' compounds, so a missing competing phase is likelier than usual.", "Spin–orbit coupling, left out unless a result names it, is strong in At. In our r²SCAN tests it raised four astatides' formation energies by 0.2 eV per At atom, lowered KAtF₄'s by as much, and narrowed the astatides' gaps by up to 0.9 eV.", "The gap in r²SCAN+rVV10 is typically 20 to 30% too narrow, by our tests.", "With spin–orbit coupling a gap in r²SCAN+rVV10 is usually too narrow, so it needn't be nearer the real one than the gap without."], "structure": {"cell": {"a": 4.309, "c": 21.278}, "sites": [["Ge", "3a", 0, 0, 0], ["At", "6c", 0, 0, 0.2479]], "relaxed_in": "r²SCAN+rVV10", "starting_structure": "a guess, made by putting other elements into another crystal's structure, with its cell estimated from like compounds, by learned potentials and a fit to DFT's volumes"}, "values": {"filled_shells": {"Ge 4s": {"electrons_per_atom": 2.0, "centre_eV": -6.98, "lower_mark_eV": -8.5, "upper_mark_eV": -0.7}, "Ge 4p": {"electrons_per_atom": 2.0, "centre_eV": -3.24, "lower_mark_eV": -9.9, "upper_mark_eV": -1.8}, "At 6p": {"electrons_per_atom": 5.1, "centre_eV": -2.09, "lower_mark_eV": -4.4, "upper_mark_eV": -0.7}}, "shares_within_0.3_eV_of_the_valence_band_top_percent": {"At 6p": 79, "Ge 4s": 18, "Ge 4p": 1, "the rest": 1}, "shares_within_0.3_eV_of_the_conduction_band_bottom_percent": {"Ge 4p": 75, "At 6p": 12, "the rest": 12}, "shares_of_the_highest_filled_state_percent": {"At 6p": 77, "Ge 4s": 21, "the rest": 2}, "shares_of_the_lowest_empty_state_percent": {"Ge 4p": 81, "At 6p": 5, "the rest": 14}}, "ground_state": {"method": "r²SCAN+rVV10", "program": "our DFT code", "energy_above_hull_meV_per_atom": 0, "magnetic_order": "none"}, "run_times": {"this_property": ["Our DFT code, r²SCAN+rVV10 single point with density of states (3 atoms, 7×7×7 k-mesh, 15×15×15 k-mesh for the density of states): 18 s on 16 vCPUs (Intel Xeon)."]}}